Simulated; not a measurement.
{"material": "Cmcm BaPdS₂(110) on P6₃/mmc CuScO₂(10-10)", "family": "junctions of semiconductors and insulators", "design": {"substrate": "CuScO2", "film": "BaPdS2", "fit": 1}, "method": "One abrupt interface between two stoichiometric slabs in vacuum, at 0 K, with the film strained to the substrate. Indices are on the axes of each space group's standard setting. Each crystal was relaxed beforehand in r²SCAN+rVV10 in VASP. The learned potential PET-MAD ranked its faces and endings, and with D3 chose the arrangement, and but for magnetic metals and some other magnets set the film's thinning and inner displacements and each slab's far face, which DFT holds as they are. r²SCAN+rVV10 in our DFT code (PAW, 480 eV, dipole correction) relaxed up to 6 Å on each side of the interface, and the same atoms of each slab alone, for up to three pairs of endings. The values are those of the pair with the highest work of separation less the cost of its two cuts, which is the potential's less what the bare slabs gain in DFT. Band edges are those of the unstrained bulk crystals in HSE06, plus any spin–orbit shift from r²SCAN in VASP, lined up by the atoms' potentials in each slab's middle, and followed to the interface along any field there.", "check_against_measurements": {"summary": "The valence offsets were compared with published measurements on 103 pairs, whatever face was measured, and the conduction offsets on 40, many of them derived from measured gaps. They were 0.91 and 0.93 eV off (root mean square). Half of the valence offsets were within 0.38 eV, but 19 missed by over 1 eV, and the worst by 3.9 eV. Sorted afterwards, those with a face that is said to be made neutral by a partly filled plane, or with a warning of a field, did no better than predicting no change, and those with a gap of over 6 eV were about 1.2 eV off. The work and the dipole are unchecked. About a fifth of the library was added after this comparison: most of its magnets, ordered alloys and semimetals, every crystal of over 24 atoms, and those with Pr, Nd or a noble gas.", "properties": {"valence offset": {"bar": "missed, with a mean error in a change of 0.92 eV, against a bar of 0.35 and 1.76 for predicting no change", "least_change_taken_as_resolved": "0.95 eV"}, "conduction offset": {"bar": "missed, with a mean error in a change of 0.70 eV, against a bar of 0.35 and 1.42 for predicting no change", "least_change_taken_as_resolved": "0.95 eV"}}}, "warnings": ["Nothing tests how far the two crystals would react in time, or whether this interface could be grown. Other faces, endings or oxygen contents can give very different values."], "substrate": {"formula": "CuScO2", "space_group": "P6_3/mmc", "lattice_lengths_A": [3.212, 3.212, 11.378], "face": "(10-10)", "cells_in_the_ending": 1, "outer_planes_before_relaxing": "CuO₂, Sc₂ at 0.9 Å, CuO₂ at 1.9 Å, CuO₂ at 2.8 Å", "on_the_relaxed_bare_face": "each element's outermost atom lies at a depth of 0.0 Å for O, 0.1 Å for Cu and 0.9 Å for Sc", "hse06_gap_eV": 3.65, "r2scan_rvv10_gap_without_spin_orbit_coupling_eV": 2.55, "spin_orbit_coupling_included": true, "bare_ionisation_energy_eV": 5.73, "bare_electron_affinity_eV": 2.08}, "film": {"formula": "BaPdS2", "space_group": "Cmcm", "lattice_lengths_A": [6.777, 10.667, 5.605], "face": "(110)", "cells_in_the_ending": 1, "outer_planes_before_relaxing": "BaS, S at 1.2 Å, Pd₂ at 2.0 Å, S at 2.8 Å", "on_the_relaxed_bare_face": "each element's outermost atom lies at a depth of 0.0 Å for S, 0.2 Å for Ba and 1.8 Å for Pd", "note": "The lattice lengths are the unstrained crystal's, and the bare levels the strained film's.", "hse06_gap_eV": 1.2, "r2scan_rvv10_gap_without_spin_orbit_coupling_eV": 0.33, "spin_orbit_coupling_included": true, "bare_ionisation_energy_eV": 4.21, "bare_electron_affinity_eV": 3.01}, "fit": "2 cells of BaPdS₂(110) on 2 of CuScO₂(10-10), with [1-10] along [1-210], in 73.1 Å² and 176 atoms; the film is strained by +1.7% and +1.5% in the plane and −0.9% along its normal", "values": {"valence_offset_eV": 1.01, "conduction_offset_eV": -1.44, "work_of_separation_J_per_m2": 0.42, "shortest_distance_across_A": 2.87, "interface_dipole_eV": -0.51, "alignment": "straddling (type I), with the lower conduction edge in BaPdS₂ and the higher valence edge in BaPdS₂"}, "standard_errors": {}, "definitions": {"valence_offset_eV": "The film's valence edge less the substrate's.", "conduction_offset_eV": "The film's conduction edge less the substrate's.", "work_of_separation_J_per_m2": "The energy to part the interface into two relaxed slabs, with the film still strained.", "shortest_distance_across_A": "The shortest distance between an atom of the substrate and one of the film.", "interface_dipole_eV": "How far joining raises the film's levels against the substrate's, from where a common vacuum level puts them."}, "search": ["the learned potential PET-MAD, with D3's dispersion, relaxed 32 placings, and has a work of separation of 0.49 J/m² for this one", "CuScO₂ ends, before relaxing and in one cell of its face, in CuO₂, Sc₂ at 0.9 Å, CuO₂ at 1.9 Å, CuO₂ at 2.8 Å", "BaPdS₂ ends, before relaxing and in one cell of its face, in BaS, S at 1.2 Å, Pd₂ at 2.0 Å, S at 2.8 Å"], "other_endings": [], "bonding": "shortest distance across 2.87 Å (S–Cu, the film's atom first); contacts within 1.17 times their covalent radii and 0.7 Å of both atoms' shortest: S–Sc 2.7 per nm² at 2.96 Å, Ba–O 5.5 per nm² at 2.97–2.99 Å, Ba–Sc 2.7 per nm² at 3.44 Å", "structure": {"cell_A": [[6.424, 0.0, 0.0], [0.0, 11.378, 0.0], [0.0, 0.0, 56.0]], "symbols": "Cu O O Sc Sc Cu O O Cu O O Sc Sc Cu O O Cu O O Sc Sc Cu O O Cu O O Sc Sc Cu O O Cu O O Sc Sc Cu O O Cu O O Sc Sc Cu O O Cu O O Sc Sc Cu O O Cu O O Sc Sc Cu O O Cu O O Sc Sc Cu O O Cu O O Sc Sc Cu O O Cu O O Sc Sc Cu O O Cu O O Sc Sc Cu O O Cu O O Sc Sc Cu O O Cu O O Sc Sc Cu O O Ba S S Pd Pd S S Ba Ba S S Pd Pd S S Ba Ba S S Pd Pd S S Ba Ba S S Pd Pd S S Ba Ba S S Pd Pd S S Ba Ba S S Pd Pd S S Ba Ba S S Pd Pd S S Ba Ba S S Pd Pd S S Ba", "substrate_atoms": 112, "positions_from_the_learned_potential_A": [[1.6, 2.84, 7.37], [1.61, 1.02, 7.33], [1.6, 4.66, 7.34], [6.42, 0.2, 8.2], [6.42, 5.48, 8.2], [1.61, 8.53, 9.2], [1.61, 10.36, 9.06], [1.61, 6.71, 9.06], [6.42, 2.84, 10.07], [0.0, 1.02, 10.06], [6.42, 4.67, 10.07], [1.61, 11.32, 10.94], [1.6, 5.74, 10.94], [0.0, 8.53, 11.84], [0.0, 10.35, 11.87], [6.42, 6.72, 11.87], [1.61, 2.84, 12.78], [1.61, 1.02, 12.78], [1.61, 4.67, 12.78], [0.0, 0.0, 13.7], [0.0, 5.69, 13.7], [1.61, 8.53, 14.63], [1.61, 10.36, 14.63], [1.61, 6.71, 14.63], [0.0, 2.84, 15.56], [0.0, 1.02, 15.56], [0.0, 4.67, 15.56], [1.61, 0.0, 16.48], [1.61, 5.69, 16.48], [3.21, 8.53, 17.41], [3.21, 10.36, 17.41], [3.21, 6.71, 17.41], [1.61, 2.84, 18.34], [1.61, 1.02, 18.34], [1.61, 4.67, 18.34], [0.0, 0.0, 19.27], [0.0, 5.69, 19.27], [1.61, 8.53, 20.19], [1.61, 10.36, 20.19], [1.61, 6.71, 20.19], [0.0, 2.84, 21.14], [0.0, 1.03, 21.12], [0.0, 4.66, 21.11], [1.63, 0.04, 22.02], [1.63, 5.64, 22.02], [3.22, 8.53, 22.96], [3.22, 10.36, 23.0], [3.21, 6.7, 23.0], [1.63, 2.84, 23.78], [1.62, 1.01, 23.93], [1.62, 4.67, 23.92], [0.01, 11.19, 24.61], [0.0, 5.87, 24.61], [1.5, 8.52, 25.86], [1.5, 10.35, 25.65], [1.5, 6.69, 25.66], [4.82, 2.84, 7.37], [4.82, 1.02, 7.33], [4.81, 4.66, 7.34], [3.21, 0.2, 8.2], [3.2, 5.48, 8.2], [4.82, 8.53, 9.2], [4.82, 10.36, 9.06], [4.82, 6.71, 9.06], [3.21, 2.84, 10.07], [3.21, 1.02, 10.06], [3.21, 4.67, 10.07], [4.82, 11.32, 10.94], [4.82, 5.74, 10.94], [3.21, 8.53, 11.84], [3.21, 10.35, 11.87], [3.21, 6.72, 11.87], [4.82, 2.84, 12.78], [4.82, 1.02, 12.78], [4.82, 4.67, 12.78], [3.21, 0.0, 13.7], [3.21, 5.69, 13.7], [4.82, 8.53, 14.63], [4.82, 10.36, 14.63], [4.82, 6.71, 14.63], [3.21, 2.84, 15.56], [3.21, 1.02, 15.56], [3.21, 4.67, 15.56], [4.82, 0.0, 16.48], [4.82, 5.69, 16.48], [6.42, 8.53, 17.41], [6.42, 10.36, 17.41], [6.42, 6.71, 17.41], [4.82, 2.84, 18.34], [4.82, 1.02, 18.34], [4.82, 4.67, 18.34], [3.21, 0.0, 19.27], [3.21, 5.69, 19.27], [4.82, 8.53, 20.19], [4.82, 10.36, 20.19], [4.82, 6.71, 20.19], [3.21, 2.84, 21.15], [3.21, 1.02, 21.11], [3.21, 4.66, 21.1], [4.79, 0.05, 22.02], [4.79, 5.64, 22.02], [6.42, 8.53, 22.77], [6.42, 10.35, 22.83], [6.42, 6.72, 22.83], [4.79, 2.84, 23.79], [4.81, 1.01, 23.94], [4.81, 4.67, 23.93], [3.2, 11.19, 24.92], [3.2, 5.86, 24.92], [4.93, 8.52, 25.68], [4.93, 10.34, 25.69], [4.93, 6.7, 25.69], [4.04, 8.51, 48.44], [0.92, 8.52, 48.67], [2.83, 5.68, 47.65], [1.07, 7.09, 46.81], [1.07, 4.26, 46.81], [5.79, 8.52, 45.95], [1.14, 5.67, 44.87], [4.31, 5.67, 44.76], [0.69, 8.51, 43.1], [3.88, 8.52, 43.0], [5.63, 5.66, 41.89], [3.88, 7.09, 41.11], [3.89, 4.25, 41.1], [2.14, 8.54, 40.31], [3.88, 5.67, 39.21], [0.66, 5.68, 39.11], [3.42, 8.51, 37.43], [0.19, 8.52, 37.33], [1.94, 5.66, 36.22], [0.19, 7.09, 35.44], [0.19, 4.25, 35.43], [4.87, 8.54, 34.64], [0.19, 5.67, 33.54], [3.39, 5.68, 33.44], [6.19, 8.52, 31.74], [2.95, 8.52, 31.56], [4.72, 5.69, 30.61], [3.04, 7.07, 29.66], [2.98, 4.21, 29.84], [1.36, 8.52, 28.76], [3.16, 5.46, 27.92], [0.01, 5.79, 28.05], [4.04, 2.82, 48.44], [0.92, 2.83, 48.67], [2.83, 11.36, 47.65], [1.07, 1.4, 46.81], [1.07, 9.95, 46.81], [5.79, 2.83, 45.95], [1.14, 11.36, 44.87], [4.31, 11.36, 44.76], [0.69, 2.83, 43.1], [3.88, 2.83, 43.0], [5.63, 11.34, 41.89], [3.88, 1.41, 41.11], [3.89, 9.94, 41.1], [2.14, 2.85, 40.31], [3.88, 11.36, 39.21], [0.66, 11.37, 39.11], [3.42, 2.83, 37.43], [0.19, 2.83, 37.33], [1.94, 11.34, 36.22], [0.19, 1.41, 35.44], [0.19, 9.94, 35.43], [4.87, 2.85, 34.64], [0.19, 11.36, 33.54], [3.39, 11.37, 33.44], [6.15, 2.82, 31.75], [2.88, 2.83, 31.81], [4.72, 11.34, 30.61], [2.98, 1.45, 29.84], [3.05, 9.96, 29.65], [1.23, 2.83, 28.97], [3.16, 0.2, 27.92], [0.0, 11.24, 28.05]], "relaxed_positions_A": [[1.6, 2.84, 7.37], [1.61, 1.02, 7.33], [1.6, 4.66, 7.34], [6.42, 0.2, 8.2], [6.42, 5.48, 8.2], [1.61, 8.53, 9.2], [1.61, 10.36, 9.06], [1.61, 6.71, 9.06], [6.42, 2.84, 10.07], [0.0, 1.02, 10.06], [6.42, 4.67, 10.07], [1.61, 11.32, 10.94], [1.6, 5.74, 10.94], [0.0, 8.53, 11.84], [0.0, 10.35, 11.87], [6.42, 6.72, 11.87], [1.61, 2.84, 12.78], [1.61, 1.02, 12.78], [1.61, 4.67, 12.78], [0.0, 0.0, 13.7], [0.0, 5.69, 13.7], [1.61, 8.53, 14.63], [1.61, 10.36, 14.63], [1.61, 6.71, 14.63], [0.0, 2.84, 15.56], [0.0, 1.02, 15.56], [0.0, 4.67, 15.56], [1.61, 0.0, 16.48], [1.61, 5.69, 16.48], [3.21, 8.53, 17.41], [3.21, 10.36, 17.41], [3.21, 6.71, 17.41], [1.61, 2.84, 18.34], [1.61, 1.02, 18.34], [1.61, 4.67, 18.34], [0.0, 0.0, 19.27], [0.0, 5.69, 19.27], [1.61, 8.53, 20.19], [1.61, 10.36, 20.19], [1.61, 6.71, 20.19], [0.0, 2.84, 21.13], [-0.0, 1.03, 21.11], [-0.0, 4.66, 21.11], [1.63, 0.05, 22.04], [1.63, 5.64, 22.04], [3.22, 8.53, 22.98], [3.21, 10.36, 22.99], [3.21, 6.7, 23.0], [1.63, 2.84, 23.79], [1.62, 1.02, 23.92], [1.62, 4.66, 23.91], [-0.0, 11.19, 24.62], [-0.0, 5.87, 24.62], [1.5, 8.53, 25.82], [1.5, 10.35, 25.63], [1.5, 6.7, 25.63], [4.82, 2.84, 7.37], [4.82, 1.02, 7.33], [4.81, 4.66, 7.34], [3.21, 0.2, 8.2], [3.2, 5.48, 8.2], [4.82, 8.53, 9.2], [4.82, 10.36, 9.06], [4.82, 6.71, 9.06], [3.21, 2.84, 10.07], [3.21, 1.02, 10.06], [3.21, 4.67, 10.07], [4.82, 11.32, 10.94], [4.82, 5.74, 10.94], [3.21, 8.53, 11.84], [3.21, 10.35, 11.87], [3.21, 6.72, 11.87], [4.82, 2.84, 12.78], [4.82, 1.02, 12.78], [4.82, 4.67, 12.78], [3.21, 0.0, 13.7], [3.21, 5.69, 13.7], [4.82, 8.53, 14.63], [4.82, 10.36, 14.63], [4.82, 6.71, 14.63], [3.21, 2.84, 15.56], [3.21, 1.02, 15.56], [3.21, 4.67, 15.56], [4.82, 0.0, 16.48], [4.82, 5.69, 16.48], [6.42, 8.53, 17.41], [6.42, 10.36, 17.41], [6.42, 6.71, 17.41], [4.82, 2.84, 18.34], [4.82, 1.02, 18.34], [4.82, 4.67, 18.34], [3.21, 0.0, 19.27], [3.21, 5.69, 19.27], [4.82, 8.53, 20.19], [4.82, 10.36, 20.19], [4.82, 6.71, 20.19], [3.21, 2.84, 21.14], [3.21, 1.03, 21.1], [3.21, 4.66, 21.1], [4.79, 0.05, 22.04], [4.79, 5.63, 22.04], [6.41, 8.53, 22.8], [6.42, 10.34, 22.82], [6.42, 6.72, 22.83], [4.79, 2.84, 23.8], [4.8, 1.02, 23.93], [4.8, 4.66, 23.92], [3.2, 11.2, 24.94], [3.2, 5.85, 24.94], [4.93, 8.53, 25.63], [4.92, 10.34, 25.66], [4.92, 6.71, 25.67], [4.06, 8.51, 48.42], [0.94, 8.52, 48.65], [2.85, 5.68, 47.64], [1.09, 7.09, 46.79], [1.09, 4.26, 46.79], [5.81, 8.52, 45.93], [1.16, 5.68, 44.85], [4.33, 5.67, 44.74], [0.71, 8.52, 43.08], [3.9, 8.52, 42.98], [5.65, 5.66, 41.87], [3.9, 7.1, 41.09], [3.91, 4.25, 41.08], [2.16, 8.54, 40.3], [3.9, 5.67, 39.19], [0.68, 5.68, 39.09], [3.44, 8.52, 37.41], [0.21, 8.52, 37.31], [1.96, 5.66, 36.2], [0.21, 7.1, 35.42], [0.21, 4.25, 35.41], [4.89, 8.54, 34.63], [0.21, 5.67, 33.52], [3.41, 5.68, 33.42], [6.21, 8.52, 31.73], [2.97, 8.52, 31.47], [4.71, 5.69, 30.59], [3.07, 7.07, 29.59], [2.98, 4.21, 29.81], [1.39, 8.52, 28.69], [3.19, 5.43, 27.88], [0.04, 5.79, 28.06], [4.06, 2.82, 48.42], [0.94, 2.83, 48.65], [2.85, 11.37, 47.64], [1.09, 1.4, 46.79], [1.09, 9.95, 46.79], [5.81, 2.83, 45.93], [1.16, 11.37, 44.85], [4.33, 11.36, 44.74], [0.71, 2.83, 43.08], [3.9, 2.83, 42.98], [5.65, 11.35, 41.87], [3.9, 1.41, 41.09], [3.91, 9.94, 41.08], [2.16, 2.85, 40.3], [3.9, 11.36, 39.19], [0.68, 11.37, 39.09], [3.44, 2.83, 37.41], [0.21, 2.83, 37.31], [1.96, 11.35, 36.2], [0.21, 1.41, 35.42], [0.21, 9.94, 35.41], [4.89, 2.85, 34.63], [0.21, 11.36, 33.52], [3.41, 11.37, 33.42], [6.16, 2.83, 31.74], [2.89, 2.83, 31.76], [4.71, 11.34, 30.59], [2.98, 1.45, 29.81], [3.07, 9.97, 29.59], [1.23, 2.83, 28.93], [3.19, 0.23, 27.88], [0.03, 11.25, 28.06]], "largest_force_eV_per_A": 0.058}, "run_times": ["structure search with the learned potential PET-MAD and D3 (176 atoms): 258 s on 16 vCPUs (Intel Xeon).", "r²SCAN+rVV10 potentials and edges of a bulk crystal in our DFT code, 2 runs (8 atoms): 4 to 9 s each on 16 vCPUs (AMD EPYC, Intel Xeon).", "HSE06 band edges of a bulk crystal in our DFT code, 2 runs (8 atoms): 6 to 12 s each on 16 vCPUs (AMD EPYC).", "r²SCAN+rVV10 relaxation of a slab in our DFT code, 3 runs (64 to 176 atoms): 76 to 532 s each on 16 vCPUs (AMD EPYC, Intel Xeon).", "r²SCAN+rVV10 single point of a slab in our DFT code, 3 runs (64 to 176 atoms): 34 to 362 s each on 16 vCPUs (AMD EPYC, Intel Xeon)."]}